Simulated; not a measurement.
{"subject": "Diffusion of Sb in place of Si, with one Si vacancy, along the (114)[1-10] symmetric tilt boundary of WSi2 (C11b)", "series": ["Vacancies, alone or with a guest, diffusing along the (114)[1-10] symmetric tilt boundary of WSi2 (C11b), in which the moving element changes", "Diffusion of Sb in place of Si, with one Si vacancy, along grain boundaries of WSi2 (C11b), in which the boundary changes"], "method": "Plane-wave PAW r²SCAN, at a cutoff of 330 eV, with no spin–orbit coupling, zero-point energy, tunnelling or entropy. The periodic cell has 144 sites and one defect, 9.1 Å from its images. Its size is fixed, as are the atoms at its second boundary, 12.0 Å away. The perfect crystal's cell has 81 sites, and meshes that are about as dense. The perfect crystal's lowest form was also relaxed in r²SCAN in a cell of 432 sites. That changes its lowest energy by -0.38 eV in r²SCAN, -0.32 eV in PBEsol and -0.31 eV in RPBE, and the segregation energies count from there. The perfect crystal's barriers are still the smaller cell's. A learned potential proposed the defect's forms and the hops between them, some of several atoms at once, within about 4.5 Å of the boundary. An optimiser of ours then relaxed on r²SCAN's forces the forms that might be lowest, and the forms and saddles of the lowest routes, aiming at 0.03 eV/Å, on 4 k-points and with a Gaussian smearing of 0.25 eV. Those runs had no spin. It passed by those of the host's hops that the potential, corrected by the case's DFT results, put about 0.3 eV or more under their route's top. Hops in which atoms pass from site to site in a ring round the cell, or that take an antisite about half its width from the rest of the defect, were left out. Each relaxed hop was traced from end to end, in steps that move no atom by more than about 1 Å, so a short one may have no points but its ends and its top. No frequencies were calculated. Each energy is a single point on 29 k-points, with a search for lower electronic states, extrapolated from a smearing of 0.15 eV. There the program solves a few k-points and interpolates to the rest, and the search's trials take a coarser mesh. The other methods are such single points on r²SCAN's deciding structures, on 29 k-points, scaled to their own volume of WSi2: PBEsol (330 eV, lengths × 0.9988) and RPBE (330 eV, lengths × 1.011). Lengths, charges and moments are r²SCAN's. A route is a chain of hops that carries Sb on without end, at least partly along the named direction, and its migration barrier is its highest point over that defect's lowest form. A guest and its vacancy or extra atom travel together, within about half the cell's width, so routes on which they part are left out. Of the host's atoms only Si was sent from site to site, so forms and routes with antisites weren't sought, though any that turned up count. They could raise or lower the barrier. Each migration barrier counts from the lowest state in its own cell, so where the boundary binds the mover it can have a higher one than the crystal and still carry more.", "known_errors": "In random cases without a gap, a second search, twice as hard and on another potential, changed the easiest direction's value by 0.03 eV on average (2% of the mean value), and by over 0.1 eV in 4 of 32, and the other direction's by 0.02 eV on average (1% of the mean value), and by over 0.1 eV in 3 of 32. In tests, mostly of metals' grain boundaries, a new search in a cell of about twice the area changed the easiest direction's value by 0.15 eV on average (8% of the mean value), and by over 0.1 eV in 7 of 12, and the other direction's by 0.13 eV on average (6% of the mean value), and by over 0.1 eV in 3 of 11. One ordered boundary or interface at 0 K isn't a real one, which is more disordered and has many routes. In MoSi2 and WSi2 a defect's energy can converge slowly with the cell's size. So a weak binding's sign may differ at a lower coverage. ", "lab_check": "Too few measurements could be compared to pass or fail our migration barriers in conducting compounds. The mean error of r²SCAN was 1.56 eV for 3 loosely measured activation energies of guests in films of TiN (205% of their size, with all of ours too high). Such measurements disagree widely, and a film may have open gaps between its grains.", "clean_boundary": {"method": "r²SCAN", "crystal": "C11b", "disorientation_deg": 81.48, "energy_J_m2": 2.038, "excess_volume_A": 0.17, "work_of_separation_J_m2": 3.56, "roomiest_hole_radius_A": 2.04, "roomiest_hole_radius_in_the_bulk_A": 1.74, "repeat_in_coincidence_cells": 1, "found_by": "A search of 1,028 trials on interatomic potentials, ranked by the learned PET-MAD, varied the grains' slide, the boundary's number of atoms and its repeat, at the crystal's composition. r²SCAN relaxed the lowest candidates, and this is the lowest of those that ended soundly, or the simplest that ties with it. Another form lies within 3% of its energy."}, "in_the_perfect_crystal": [{"defect": "Sb in place of Si, with one Si vacancy", "searched": {"PET-MAD": {"starts": 42, "forms": 11, "paths": 14}, "r²SCAN": {"forms": 3, "paths": 2}}, "forms": [{"form": "A", "Sb": {"neighbours_A": {"W": [2.65, 2.65, 2.65, 2.65, 2.78], "Si": [2.78, 2.78, 2.78, 2.78, 3.23, 3.23, 3.23, 3.23]}, "next_atom_beyond_those_A": 3.99, "Voronoi_volume_A3": 16.4, "from_the_nearest_Si_site_A": 0.17, "Bader_charge_e": -0.1}, "emptiest_Si_site_before_it_was_emptied": {"neighbours_A": {"Si": [2.58, 2.63, 2.63, 2.63, 2.63, 3.21, 3.21, 3.21, 3.21], "W": [2.61, 2.61, 2.61, 2.61, 2.61]}, "next_atom_beyond_those_A": 4.12, "Voronoi_volume_A3": 13.4}, "nearest_atom_to_that_site_now_A": 2.41, "Sb_to_that_A": 2.41, "over_the_lowest_form_eV": {"r²SCAN": 0.0}}, {"form": "B", "Sb": {"neighbours_A": {"W": [2.61, 2.62, 2.73, 2.73, 2.87], "Si": [2.66, 2.67, 2.76, 2.82, 3.02, 3.02, 3.37, 3.37]}, "next_atom_beyond_those_A": 4.0, "Voronoi_volume_A3": 16.2, "from_the_nearest_Si_site_A": 0.25, "Bader_charge_e": 0.01}, "emptiest_Si_site_before_it_was_emptied": {"neighbours_A": {"Si": [2.58, 2.63, 2.63, 2.63, 2.63, 3.21, 3.21, 3.21, 3.21], "W": [2.61, 2.61, 2.61, 2.61, 2.61]}, "next_atom_beyond_those_A": 4.12, "Voronoi_volume_A3": 13.4}, "nearest_atom_to_that_site_now_A": 2.38, "Sb_to_that_A": 2.38, "over_the_lowest_form_eV": {"r²SCAN": 0.13}}, {"form": "C", "Sb": {"neighbours_A": {"W": [2.65, 2.67, 2.67, 2.71, 2.71], "Si": [2.67, 2.68, 2.7, 2.74, 2.74, 3.23, 3.23, 3.34]}, "next_atom_beyond_those_A": 4.02, "Voronoi_volume_A3": 14.7, "from_the_nearest_Si_site_A": 0.07, "Bader_charge_e": -0.09}, "emptiest_Si_site_before_it_was_emptied": {"neighbours_A": {"Si": [2.58, 2.63, 2.63, 2.63, 2.63, 3.21, 3.21, 3.21, 3.21], "W": [2.61, 2.61, 2.61, 2.61, 2.61]}, "next_atom_beyond_those_A": 4.12, "Voronoi_volume_A3": 13.4}, "nearest_atom_to_that_site_now_A": 2.45, "Sb_to_that_A": 3.15, "over_the_lowest_form_eV": {"r²SCAN": 0.65}}], "main_hops": [{"hop": 1, "between_forms": ["B", "B"], "atoms_that_move_A": [["Sb", 2.14]], "Sb_at_the_top": {"neighbours_A": {"W": [2.47, 2.47], "Si": [2.71, 2.72, 2.72, 2.72]}, "next_atom_beyond_those_A": 3.22, "Voronoi_volume_A3": 17.8, "Bader_charge_e": 0.12}, "top_over_its_two_ends_eV": {"r²SCAN": [0.83, 0.83]}, "top_over_the_lowest_form_eV": {"r²SCAN": 0.96}}, {"hop": 2, "between_forms": ["B", "C"], "atoms_that_move_A": [["Si", 2.43]], "Si_at_the_top": {"neighbours_A": {"Si": [2.35, 2.45], "W": [2.38, 2.46, 2.67], "Sb": [2.81]}, "next_atom_beyond_those_A": 3.04, "Voronoi_volume_A3": 16.4, "Bader_charge_e": 0.02}, "top_over_its_two_ends_eV": {"r²SCAN": [0.93, 0.42]}, "top_over_the_lowest_form_eV": {"r²SCAN": 1.06}}], "lowest_route_in_any_direction": {"hops_in_a_repeat": 10, "repeat_A": 4.54, "highest_hop": 2, "migration_barrier_eV": {"r²SCAN": 1.06, "PBEsol": 1.06, "RPBE": 0.98}}}], "at_the_boundary": [{"defect": "Sb in place of Si, with one Si vacancy", "searched": {"PET-MAD": {"starts": 292, "forms": 279, "paths": 265}, "r²SCAN": {"forms": 32, "paths": 19, "further_tops_looked_at": 12}}, "forms": [{"form": "A", "Sb": {"height_A": 0.44, "neighbours_A": {"W": [2.76, 2.76, 2.76, 2.91, 3.11, 3.27, 3.33], "Si": [2.8, 2.84, 2.96, 3.16, 3.24, 3.29, 3.38, 3.43]}, "next_atom_beyond_those_A": 3.69, "Voronoi_volume_A3": 18.5, "from_the_nearest_Si_site_A": 0.9, "Bader_charge_e": -0.01}, "emptiest_Si_site_before_it_was_emptied": {"height_A": 0.21, "neighbours_A": {"Si": [2.33, 2.33, 2.53, 2.56, 2.79, 3.0], "W": [2.45, 2.55, 2.67, 2.94]}, "next_atom_beyond_those_A": 3.39, "Voronoi_volume_A3": 13.5}, "nearest_atom_to_that_site_now_A": 1.55, "Sb_to_that_A": 1.55, "over_the_lowest_form_eV": {"r²SCAN": 0.0}}, {"form": "B", "Sb": {"height_A": 2.33, "neighbours_A": {"W": [2.65, 2.68, 2.73, 2.76, 2.86], "Si": [2.67, 2.73, 2.77, 2.8, 3.02, 3.17]}, "next_atom_beyond_those_A": 3.34, "Voronoi_volume_A3": 16.3, "from_the_nearest_Si_site_A": 0.27, "Bader_charge_e": 0.0}, "emptiest_Si_site_before_it_was_emptied": {"height_A": 0.21, "neighbours_A": {"Si": [2.33, 2.33, 2.53, 2.56, 2.79, 3.0], "W": [2.45, 2.55, 2.67, 2.94]}, "next_atom_beyond_those_A": 3.39, "Voronoi_volume_A3": 13.5}, "nearest_atom_to_that_site_now_A": 2.01, "Sb_to_that_A": 2.32, "over_the_lowest_form_eV": {"r²SCAN": 1.43}}, {"form": "C", "Sb": {"height_A": 0.14, "neighbours_A": {"W": [2.51, 2.6, 2.75, 3.02], "Si": [2.62, 2.65, 2.87, 3.05, 3.07]}, "next_atom_beyond_those_A": 3.2, "Voronoi_volume_A3": 17.5, "from_the_nearest_Si_site_A": 0.43, "Bader_charge_e": -0.06}, "emptiest_Si_site_before_it_was_emptied": {"height_A": 1.59, "neighbours_A": {"Si": [2.33, 2.38, 2.54, 2.66, 2.94], "W": [2.55, 2.56, 2.59, 2.62, 2.71]}, "next_atom_beyond_those_A": 3.19, "Voronoi_volume_A3": 13.1}, "nearest_atom_to_that_site_now_A": 1.91, "Sb_to_that_A": 1.91, "over_the_lowest_form_eV": {"r²SCAN": 1.77}}, {"form": "D", "Sb": {"height_A": 3.0, "neighbours_A": {"W": [2.66, 2.68, 2.69, 2.72, 2.72], "Si": [2.74, 2.76, 2.76, 2.76, 2.87, 3.11, 3.22, 3.24, 3.29]}, "next_atom_beyond_those_A": 4.06, "Voronoi_volume_A3": 15.1, "from_the_nearest_Si_site_A": 0.14, "Bader_charge_e": -0.11}, "emptiest_Si_site_before_it_was_emptied": {"height_A": 0.21, "neighbours_A": {"Si": [2.33, 2.33, 2.53, 2.56, 2.79, 3.0], "W": [2.45, 2.55, 2.67, 2.94]}, "next_atom_beyond_those_A": 3.39, "Voronoi_volume_A3": 13.5}, "nearest_atom_to_that_site_now_A": 1.56, "Sb_to_that_A": 4.77, "host_atoms_well_off_their_sites": 1, "over_the_lowest_form_eV": {"r²SCAN": 1.83}}, {"form": "E", "Sb": {"height_A": 0.07, "neighbours_A": {"Si": [2.44, 2.5, 2.62, 2.76], "W": [2.71, 2.74, 2.77, 3.0]}, "next_atom_beyond_those_A": 3.32, "Voronoi_volume_A3": 16.4, "from_the_nearest_Si_site_A": 0.42, "Bader_charge_e": -0.19}, "emptiest_Si_site_before_it_was_emptied": {"height_A": 1.71, "neighbours_A": {"Si": [2.39, 2.54, 2.58, 2.62, 2.79, 2.79], "W": [2.53, 2.55, 2.56, 2.76]}, "next_atom_beyond_those_A": 3.08, "Voronoi_volume_A3": 13.4}, "nearest_atom_to_that_site_now_A": 1.71, "Sb_to_that_A": 2.56, "host_atoms_well_off_their_sites": 1, "over_the_lowest_form_eV": {"r²SCAN": 2.24}}, {"form": "F", "Sb": {"height_A": 0.89, "neighbours_A": {"Si": [2.48, 2.48, 2.59, 2.69, 2.96], "W": [2.56, 2.67, 2.71, 2.93]}, "next_atom_beyond_those_A": 3.46, "Voronoi_volume_A3": 15.5, "from_the_nearest_Si_site_A": 1.46, "Bader_charge_e": -0.25}, "emptiest_Si_site_before_it_was_emptied": {"height_A": 0.21, "neighbours_A": {"Si": [2.33, 2.33, 2.53, 2.56, 2.79, 3.0], "W": [2.45, 2.55, 2.67, 2.94]}, "next_atom_beyond_those_A": 3.39, "Voronoi_volume_A3": 13.5}, "nearest_atom_to_that_site_now_A": 1.78, "Sb_to_that_A": 1.78, "host_atoms_well_off_their_sites": 1, "over_the_lowest_form_eV": {"r²SCAN": 2.4}}, {"form": "G", "Sb": {"height_A": 0.21, "neighbours_A": {"Si": [2.47, 2.5, 2.61, 2.66, 2.89], "W": [2.54, 2.7, 2.71, 2.98]}, "next_atom_beyond_those_A": 3.44, "Voronoi_volume_A3": 15.5, "from_the_nearest_Si_site_A": 0.05, "Bader_charge_e": -0.22}, "emptiest_Si_site_before_it_was_emptied": {"height_A": 0.21, "neighbours_A": {"Si": [2.33, 2.33, 2.53, 2.56, 2.79, 3.0], "W": [2.45, 2.55, 2.67, 2.94]}, "next_atom_beyond_those_A": 3.39, "Voronoi_volume_A3": 13.5}, "nearest_atom_to_that_site_now_A": 1.48, "Sb_to_that_A": 4.51, "host_atoms_well_off_their_sites": 1, "over_the_lowest_form_eV": {"r²SCAN": 2.45}}, {"form": "H", "Sb": {"height_A": 0.0, "neighbours_A": {"Si": [2.48, 2.5, 2.78, 2.83], "W": [2.57, 2.68, 2.79, 2.91]}, "next_atom_beyond_those_A": 3.19, "Voronoi_volume_A3": 16.6, "from_the_nearest_Si_site_A": 0.24, "Bader_charge_e": -0.1}, "emptiest_Si_site_before_it_was_emptied": {"height_A": 0.65, "neighbours_A": {"Si": [2.38, 2.39, 2.52, 2.53, 2.79, 2.94], "W": [2.49, 2.53, 2.62, 2.76]}, "next_atom_beyond_those_A": 3.34, "Voronoi_volume_A3": 13.3}, "nearest_atom_to_that_site_now_A": 1.84, "Sb_to_that_A": 2.36, "host_atoms_well_off_their_sites": 1, "over_the_lowest_form_eV": {"r²SCAN": 2.57}}, {"form": "I", "Sb": {"height_A": 3.07, "neighbours_A": {"W": [2.68, 2.68, 2.68, 2.69, 2.78], "Si": [2.69, 2.73, 2.73, 2.75, 2.84, 3.09, 3.2, 3.23, 3.25]}, "next_atom_beyond_those_A": 4.08, "Voronoi_volume_A3": 14.9, "from_the_nearest_Si_site_A": 0.01, "Bader_charge_e": -0.08}, "emptiest_Si_site_before_it_was_emptied": {"height_A": 3.08, "neighbours_A": {"Si": [2.55, 2.63, 2.63, 2.63, 2.63, 3.08, 3.19, 3.2, 3.21], "W": [2.57, 2.61, 2.62, 2.65, 2.65]}, "next_atom_beyond_those_A": 4.09, "Voronoi_volume_A3": 13.4}, "nearest_atom_to_that_site_now_A": 2.36, "Sb_to_that_A": 4.54, "over_the_lowest_form_eV": {"r²SCAN": 3.54}}], "main_hops": [{"hop": 1, "between_forms": ["F", "G"], "atoms_that_move_A": [["Sb", 1.75]], "Sb_at_the_top": {"height_A": 0.56, "neighbours_A": {"Si": [2.48, 2.51, 2.83, 2.86, 2.99, 3.04], "W": [2.5, 2.52, 2.59]}, "next_atom_beyond_those_A": 3.19, "Voronoi_volume_A3": 15.6, "Bader_charge_e": -0.13}, "top_over_its_two_ends_eV": {"r²SCAN": [0.46, 0.42]}, "top_over_the_lowest_form_eV": {"r²SCAN": 2.86}}, {"hop": 2, "between_forms": ["C", "H"], "atoms_that_move_A": [["Si", 1.97]], "Si_at_the_top": {"height_A": 1.27, "neighbours_A": {"Si": [2.21, 2.5], "W": [2.39, 2.41, 2.42], "Sb": [2.47]}, "next_atom_beyond_those_A": 2.81, "Voronoi_volume_A3": 13.9}, "top_over_its_two_ends_eV": {"r²SCAN": [1.21, 0.41]}, "top_over_the_lowest_form_eV": {"r²SCAN": 2.98}}, {"hop": 3, "between_forms": ["B", "E"], "atoms_that_move_A": [["Si", 2.63], ["Sb", 2.5], ["Si", 1.17]], "Sb_at_the_top": {"height_A": 0.23, "neighbours_A": {"Si": [2.48, 2.51, 2.69, 2.75, 3.03], "W": [2.62, 2.7, 2.8, 2.93]}, "next_atom_beyond_those_A": 3.42, "Voronoi_volume_A3": 16.5, "Bader_charge_e": -0.2}, "top_over_its_two_ends_eV": {"r²SCAN": [2.03, 1.23]}, "top_over_the_lowest_form_eV": {"r²SCAN": 3.46}}, {"hop": 4, "between_forms": ["one that isn't listed", "one that isn't listed"], "atoms_that_move_A": [["Si", 2.45]], "Si_at_the_top": {"height_A": 3.61, "neighbours_A": {"Si": [2.35, 2.49, 2.94, 2.96], "W": [2.39, 2.47, 2.6], "Sb": [2.79]}, "next_atom_beyond_those_A": 3.13, "Voronoi_volume_A3": 16.0, "Bader_charge_e": 0.04}, "top_over_the_lowest_form_eV": {"r²SCAN": 3.69}}, {"hop": 5, "between_forms": ["one that isn't listed", "I"], "atoms_that_move_A": [["Si", 2.26]], "Si_at_the_top": {"height_A": 3.91, "neighbours_A": {"W": [2.37, 2.44, 2.76], "Si": [2.42, 2.52, 2.61, 2.81]}, "next_atom_beyond_those_A": 3.1, "Voronoi_volume_A3": 15.9, "Bader_charge_e": 0.07}, "top_over_the_lowest_form_eV": {"r²SCAN": 3.7}}, {"hop": 6, "between_forms": ["I", "D"], "atoms_that_move_A": [["Si", 2.24], ["Si", 1.49]], "Si_at_the_top": {"height_A": 1.48, "neighbours_A": {"Si": [2.29], "W": [2.41, 2.49, 2.5, 2.54]}, "next_atom_beyond_those_A": 2.89, "Voronoi_volume_A3": 15.9, "Bader_charge_e": -0.09}, "top_over_its_two_ends_eV": {"r²SCAN": [0.24, 1.95]}, "top_over_the_lowest_form_eV": {"r²SCAN": 3.78}}], "lowest_route_along_[1-10]": {"hops_in_a_repeat": 12, "repeat_A": {"[1-10]": 4.54, "[22-1]": 0.0}, "highest_hop": 2, "migration_barrier_eV": {"r²SCAN": 2.98, "PBEsol": 3.01, "RPBE": 2.81}}, "lowest_route_along_[22-1]": {"hops_in_a_repeat": 23, "repeat_A": {"[1-10]": 2.27, "[22-1]": 5.99}, "highest_hop": 6, "migration_barrier_eV": {"r²SCAN": 3.78, "PBEsol": 3.73, "RPBE": 3.53}}}], "result": {"in the perfect crystal": {"migration_barrier_eV": {"r²SCAN": 1.06, "PBEsol": 1.06, "RPBE": 0.98}}, "along [1-10]": {"migration_barrier_eV": {"r²SCAN": 2.98, "PBEsol": 3.01, "RPBE": 2.81}}, "along [22-1]": {"migration_barrier_eV": {"r²SCAN": 3.78, "PBEsol": 3.73, "RPBE": 3.53}}, "segregation_energy_eV_negative_if_bound": {"r²SCAN": -2.86, "PBEsol": -2.93, "RPBE": -2.71}, "easiest_top_over_the_lowest_state_in_the_perfect_crystal_eV": {"r²SCAN": 0.12, "PBEsol": 0.08, "RPBE": 0.1}, "easiest_direction_less_the_perfect_crystal_eV": {"r²SCAN": 1.92, "PBEsol": 1.95, "RPBE": 1.83}, "agreement": "The methods agree on the sign. In r²SCAN, PBEsol and RPBE the migration barrier is higher along the boundary. They span 0.12 eV, or 6% of the largest.", "with_the_segregation_energy_counted": {"about": "That difference plus the segregation energy is the change in the activation energy of the flux that this defect carries, while it's dilute and in equilibrium with the perfect crystal. A strongly bound one soon fills its sites, and then gains less. Another defect may carry more.", "easiest_direction_less_the_perfect_crystal_eV": {"r²SCAN": -0.94, "PBEsol": -0.98, "RPBE": -0.88}, "agreement": "The methods agree on the sign. In r²SCAN, PBEsol and RPBE that flux has a lower activation energy along the boundary. They span 0.10 eV, or 10% of the largest."}, "log10_rates": {"about": "The common logarithm of (kT/h) exp(−E/kT), per second, with that migration barrier as E. The prefactor is assumed, and entropies and correlation are left out, so it may be off by a few powers of ten. It's for a defect that is already there.", "at_100_C": {"easiest direction": {"r²SCAN": -27.4, "PBEsol": -27.8, "RPBE": -25.1, "spread": 2.7}, "perfect crystal": {"r²SCAN": -1.4, "PBEsol": -1.4, "RPBE": -0.3, "spread": 1.1}}, "at_400_C": {"easiest direction": {"r²SCAN": -9.2, "PBEsol": -9.4, "RPBE": -7.9, "spread": 1.5}, "perfect crystal": {"r²SCAN": 5.2, "PBEsol": 5.2, "RPBE": 5.8, "spread": 0.6}}}}, "structures": {"of": "Sb in place of Si, with one Si vacancy, at the boundary, relaxed in r²SCAN", "cell_A": [[6.8128, -5.9878, 0.0], [6.8128, 5.9878, 0.0], [0.0, 0.0, 24.0096]], "boundary_at_z_A": 12.0, "symbols": "W W W W W W Si Si Si Si Si Si Si Si Si Si Si Si Si Si Si Si Si Si W W W W W W W W W W W W W W W W W W W W W W W W W W W W W W W W W W W W W W W W W W Si Si Si Si Si Si Si Si Si Si Si Si Si Si Si Si Si Si Si Si Si Si Si Si Si Si Si Si Si Si Si Si Si Si Si Si Si Si Si Si Si Si Si Si Si Si Si Si Si Si Si Si Si Si Si Si Si Si Si Si Si Si Si Si Si Si Si Si Si Si Si Si Si Si Si Si Sb", "lowest_form_A": [[0.14, 4.98, 0.59], [4.12, 0.9, 22.95], [4.68, 4.98, 0.59], [8.66, 0.9, 22.95], [9.22, 4.98, 0.59], [13.2, 0.9, 22.95], [0.85, 2.56, 0.21], [2.73, 1.5, 1.09], [2.54, 4.21, 1.71], [1.9, 0.11, 22.13], [-0.33, 3.46, 22.42], [2.28, 4.47, 23.36], [5.39, 2.56, 0.21], [7.27, 1.5, 1.09], [7.08, 4.21, 1.71], [6.44, 0.11, 22.13], [4.22, 3.46, 22.42], [6.82, 4.47, 23.36], [9.93, 2.56, 0.21], [11.82, 1.5, 1.09], [11.62, 4.21, 1.71], [10.98, 0.11, 22.13], [8.76, 3.46, 22.42], [11.36, 4.47, 23.36], [0.37, 0.75, 2.11], [2.57, 2.47, 3.58], [0.29, 4.19, 5.06], [-2.0, 5.92, 6.53], [2.52, 1.65, 8.05], [0.21, 3.35, 9.47], [-2.0, 5.14, 10.93], [2.24, 0.87, 12.57], [2.03, 5.27, 14.16], [-0.24, 3.48, 15.61], [1.99, 1.78, 17.05], [4.24, 0.06, 18.54], [-0.31, 4.34, 20.04], [1.98, 2.64, 21.5], [4.91, 0.75, 2.11], [7.11, 2.47, 3.57], [4.84, 4.19, 5.06], [2.54, 5.92, 6.54], [7.07, 1.65, 8.02], [4.77, 3.36, 9.5], [2.48, 5.13, 11.0], [6.78, 1.01, 12.53], [6.5, 5.21, 14.12], [4.29, 3.48, 15.58], [6.53, 1.78, 17.06], [8.79, 0.07, 18.55], [4.23, 4.35, 20.03], [6.52, 2.64, 21.5], [9.45, 0.75, 2.11], [11.65, 2.47, 3.57], [9.38, 4.19, 5.06], [7.09, 5.92, 6.54], [11.62, 1.64, 8.03], [9.33, 3.35, 9.47], [7.11, 5.12, 10.97], [11.27, 0.96, 12.57], [11.04, 5.2, 14.12], [8.82, 3.49, 15.58], [11.07, 1.79, 17.07], [13.33, 0.07, 18.54], [8.77, 4.35, 20.04], [11.06, 2.64, 21.5], [0.27, 3.31, 2.6], [0.32, 5.9, 3.08], [2.57, 5.06, 4.11], [0.29, 1.62, 4.55], [2.55, 0.78, 5.58], [2.55, 3.35, 6.06], [0.27, 2.5, 7.06], [0.27, 5.07, 7.53], [2.52, 4.22, 8.57], [0.26, 0.78, 8.99], [0.24, 5.92, 10.01], [2.43, 2.61, 10.59], [0.12, 1.61, 11.38], [-0.15, 1.75, 13.68], [2.05, 2.67, 14.54], [2.02, 0.06, 15.07], [-0.27, 0.91, 16.1], [2.01, 4.35, 16.55], [-0.28, 5.21, 17.56], [-0.28, 2.65, 18.03], [1.97, 3.48, 19.06], [1.97, 0.91, 19.54], [-0.3, 1.76, 20.52], [1.93, 5.22, 20.98], [4.82, 3.31, 2.6], [4.86, 5.9, 3.08], [7.11, 5.06, 4.11], [4.83, 1.62, 4.55], [7.1, 0.77, 5.56], [7.09, 3.35, 6.04], [4.81, 2.51, 7.07], [4.8, 5.08, 7.55], [7.06, 4.24, 8.53], [4.78, 0.81, 8.98], [4.76, 5.87, 10.14], [7.09, 2.56, 10.41], [4.52, 1.58, 11.35], [5.98, 3.39, 12.28], [4.07, 4.43, 13.05], [4.34, 1.73, 13.72], [6.6, 2.65, 14.6], [6.53, 0.03, 15.04], [4.27, 0.91, 16.1], [6.54, 4.35, 16.55], [4.26, 5.21, 17.56], [4.25, 2.64, 18.04], [6.51, 3.48, 19.06], [6.51, 0.91, 19.54], [4.24, 1.76, 20.52], [6.47, 5.22, 20.98], [9.36, 3.31, 2.6], [9.4, 5.9, 3.08], [11.65, 5.06, 4.1], [9.37, 1.62, 4.55], [11.63, 0.77, 5.57], [11.63, 3.34, 6.04], [9.36, 2.51, 7.06], [9.35, 5.08, 7.54], [11.6, 4.24, 8.52], [9.35, 0.77, 8.99], [9.33, 5.89, 10.07], [11.62, 2.5, 10.41], [9.1, 1.6, 11.36], [10.58, 3.39, 12.3], [8.66, 4.44, 13.05], [8.89, 1.76, 13.74], [11.19, 2.66, 14.6], [11.1, 0.07, 15.08], [8.81, 0.92, 16.11], [11.09, 4.35, 16.56], [8.8, 5.21, 17.57], [8.8, 2.64, 18.04], [11.05, 3.48, 19.06], [11.05, 0.91, 19.54], [8.78, 1.76, 20.52], [11.02, 5.21, 20.98], [0.12, 4.24, 12.45]], "top_of_the_easiest_route_A": [[0.14, 4.98, 0.59], [4.12, 0.9, 22.95], [4.68, 4.98, 0.59], [8.66, 0.9, 22.95], [9.22, 4.98, 0.59], [13.2, 0.9, 22.95], [0.85, 2.56, 0.21], [2.73, 1.5, 1.09], [2.54, 4.21, 1.71], [1.9, 0.11, 22.13], [-0.33, 3.46, 22.42], [2.28, 4.47, 23.36], [5.39, 2.56, 0.21], [7.27, 1.5, 1.09], [7.08, 4.21, 1.71], [6.44, 0.11, 22.13], [4.22, 3.46, 22.42], [6.82, 4.47, 23.36], [9.93, 2.56, 0.21], [11.82, 1.5, 1.09], [11.62, 4.21, 1.71], [10.98, 0.11, 22.13], [8.76, 3.46, 22.42], [11.36, 4.47, 23.36], [0.4, 0.75, 2.1], [2.61, 2.46, 3.56], [0.36, 4.18, 5.04], [-1.9, 5.91, 6.53], [2.63, 1.6, 7.99], [0.34, 3.38, 9.42], [-1.79, 5.11, 10.97], [2.08, 0.9, 12.74], [1.86, 5.25, 14.16], [-0.35, 3.51, 15.59], [1.91, 1.79, 17.11], [4.18, 0.07, 18.55], [-0.36, 4.35, 20.04], [1.96, 2.64, 21.51], [4.94, 0.75, 2.11], [7.15, 2.46, 3.56], [4.9, 4.18, 5.05], [2.64, 5.91, 6.52], [7.19, 1.63, 8.01], [4.92, 3.38, 9.49], [2.82, 5.23, 10.91], [6.55, 1.01, 12.62], [6.4, 5.22, 14.12], [4.18, 3.5, 15.6], [6.45, 1.8, 17.08], [8.72, 0.07, 18.55], [4.19, 4.35, 20.04], [6.5, 2.64, 21.51], [9.49, 0.75, 2.11], [11.7, 2.47, 3.56], [9.45, 4.18, 5.05], [7.17, 5.89, 6.47], [11.74, 1.65, 8.01], [9.43, 3.35, 9.5], [7.27, 5.04, 10.94], [11.09, 0.99, 12.68], [10.94, 5.22, 14.13], [8.73, 3.5, 15.6], [10.99, 1.79, 17.1], [13.27, 0.07, 18.54], [8.73, 4.35, 20.05], [11.04, 2.64, 21.51], [0.3, 3.31, 2.59], [0.36, 5.89, 3.07], [2.63, 5.05, 4.1], [0.35, 1.61, 4.53], [2.63, 0.78, 5.58], [2.64, 3.34, 6.06], [0.38, 2.52, 7.02], [0.38, 5.08, 7.53], [2.66, 4.16, 8.6], [0.28, 0.65, 8.76], [0.42, 5.9, 10.1], [0.88, 1.42, 10.74], [-0.48, 4.48, 13.16], [-0.31, 1.75, 13.58], [1.92, 2.62, 14.69], [1.9, 0.06, 15.14], [-0.36, 0.95, 16.08], [1.91, 4.37, 16.57], [-0.36, 5.22, 17.58], [-0.36, 2.64, 18.06], [1.91, 3.49, 19.08], [1.92, 0.91, 19.56], [-0.34, 1.76, 20.53], [1.9, 5.22, 20.99], [4.84, 3.31, 2.59], [4.9, 5.89, 3.07], [7.17, 5.04, 4.07], [4.89, 1.62, 4.55], [7.17, 0.76, 5.55], [7.17, 3.32, 6.03], [4.89, 2.49, 7.05], [4.88, 5.06, 7.54], [7.16, 4.17, 8.49], [4.92, 0.81, 8.99], [5.01, 5.96, 10.17], [7.14, 2.51, 10.4], [4.28, 1.6, 11.26], [5.84, 3.4, 12.13], [4.09, 4.5, 13.17], [4.25, 1.75, 13.7], [6.47, 2.68, 14.6], [6.44, 0.1, 15.1], [4.18, 0.93, 16.11], [6.45, 4.37, 16.56], [4.18, 5.22, 17.58], [4.18, 2.65, 18.06], [6.46, 3.49, 19.07], [6.46, 0.92, 19.55], [4.2, 1.76, 20.53], [6.44, 5.22, 20.98], [9.39, 3.31, 2.59], [9.44, 5.89, 3.08], [11.71, 5.06, 4.1], [9.43, 1.62, 4.55], [11.71, 0.76, 5.55], [11.72, 3.34, 6.04], [9.45, 2.49, 7.05], [9.46, 5.06, 7.53], [11.72, 4.22, 8.53], [9.51, 0.77, 8.95], [9.54, 5.84, 10.09], [11.91, 2.47, 10.52], [9.06, 1.55, 11.32], [10.51, 3.41, 12.16], [8.61, 4.41, 13.12], [8.76, 1.76, 13.7], [11.02, 2.66, 14.62], [11.0, 0.1, 15.12], [8.72, 0.94, 16.12], [11.0, 4.36, 16.57], [8.72, 5.21, 17.59], [8.72, 2.65, 18.06], [11.0, 3.49, 19.08], [11.0, 0.92, 19.56], [8.74, 1.76, 20.53], [10.99, 5.22, 20.99], [1.53, 3.4, 12.05]]}, "run_times": ["search for forms and paths on the learned potential PET-MAD (143 atoms): 4,219 s on 16 vCPUs (AMD EPYC).", "r²SCAN relaxations of forms, paths and saddles in the DFT code, 40 runs (80 to 143 atoms): 90 to 2,139 s each on 8 vCPUs (AMD EPYC, AMD EPYC 9755, Intel Xeon, Intel Xeon 6975P-C).", "search for forms and paths on the learned potential PET-MAD, 12 runs (80 to 143 atoms): 3 to 224 s each on 8 vCPUs (AMD EPYC, Intel Xeon).", "r²SCAN single point, with a search for lower electronic states, in the DFT code, 17 runs (143 to 432 atoms): 22 to 51 s each on one H100.", "PBEsol stresses of the perfect crystal, for its lattice, in the DFT code (3 atoms): 22 s on 16 vCPUs (AMD EPYC).", "PBEsol single point, with a search for lower electronic states, in the DFT code, 5 runs (143 to 432 atoms): 17 to 29 s each on one H100.", "RPBE stresses of the perfect crystal, for its lattice, in the DFT code (3 atoms): 25 s on 16 vCPUs (AMD EPYC).", "RPBE single point, with a search for lower electronic states, in the DFT code, 6 runs (143 to 432 atoms): 18 to 31 s each on one H100.", "r²SCAN single point, with a search for lower electronic states, in the DFT code (144 atoms): 21 s on one H200.", "PBEsol single point, with a search for lower electronic states, in the DFT code (144 atoms): 18 s on one H200.", "r²SCAN single point, with a search for lower electronic states, in the DFT code, 7 runs (80 to 81 atoms): 165 to 381 s each on 8 vCPUs (AMD EPYC, Intel Xeon).", "PBEsol single point, with a search for lower electronic states, in the DFT code, 4 runs (80 to 81 atoms): 87 to 90 s each on 8 vCPUs (AMD EPYC).", "RPBE single point, with a search for lower electronic states, in the DFT code, 4 runs (80 to 81 atoms): 78 to 145 s each on 8 vCPUs (AMD EPYC, Intel Xeon).", "r²SCAN relaxation (80 atoms): 41 s on 8 vCPUs (AMD EPYC).", "r²SCAN relaxation (431 atoms): 15 s on one H100."]}